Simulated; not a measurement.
{"film": "amorphous In–Ga–Zn oxide (In:Ga:Zn = 5:1:6)", "defect": "a doubly ionised oxygen vacancy", "series": "Oxygen vacancies in whole cells of amorphous In–Ga–Zn oxides, from film to film", "method": "Plane-wave PAW DFT in our DFT code, at the one k-point (¼, ¼, ¼) and at the film's own fixed lattice. r²SCAN found the structures, with the middle of a smooth cutoff at 330 eV in the searches and then at 540 eV. HSE06, DD-PBE0 and HISS are single points at those structures, at 510 eV. DD-PBE0 has 1/ε∞ = 0.256 of exact exchange, by the film's calculated ε∞, and HISS is a double range-separated hybrid. An even number of electrons was relaxed without spin, and then tested for a lower magnetic state in r²SCAN, but not in the hybrids. \"HSE06, relaxed\" has each structure converged again in HSE06. The search alone was at the k-point (½, ½, ½). A site is named by the metals about its O in the perfect film. A vacancy's site is the O's place that is left over when all O are matched to those by the least movement. The vacancy was relaxed at every O, and again with each near O halfway into it. Further starts came from a learned potential, which relaxed nine hard shakes at every O, and annealed the 16 lowest sites for 16 ps at up to 900 K. The neutral vacancy was relaxed at every O and about the lowest ionised forms, with metals drawn together, but had no anneal of its own, which may raise the level. A neutral form counts only if it keeps its electrons, though one that gives them to the conduction band may lie lower. A minimum or a hop wasn't kept if its atoms that move over 0.5 Å (16 or more, for a neutral form) form a chain across the cell, and so join their own images. A glass can relax for good when it's disturbed. So at low or limiting minima the defect was undone and the film relaxed, and any gain of over 0.05 eV was added back there, and at each minimum that is nearer to that film than to the first. That test can miss a gain, so a low site may still owe some of its depth to one. It can also find a gain that a form hadn't taken, which puts that form too high. A vacancy's O was put back in its own place and in other holes, 24 of them for the lowest sites. Hops between those minima were then tried in rounds, the likeliest to carry the flow first, by nudged elastic bands, and each saddle was converged and relaxed down both sides. It gets the lesser of their gains, and lies no lower than either. A converged elastic band also joins its own ends, at its top, and a low one that failed to was run longer, with twice the images. A band can step over a narrow saddle or a gain, or pass through a minimum or a hop that spans the cell, and so may join its ends too low. A minimum's chain across the cell was counted from the first film. But once the search had ended, up to two refused minima of charge +2 were tested further, if they lay over 0.05 eV under the lowest and had no chain as counted from a film that had relaxed for good. Each was kept if it stayed that low after more tests for a gain, and also after allowing for its change against plain vacancies in a cell four times as large. A gain that those tests found was also added back at any kept minimum that is nearer to its film than to every earlier one. The long-range barrier is the top of the lowest way that was found from a site to its own periodic image, over the cell's lowest site, without the zero-point energy. The diffusivity D is that of one defect in equilibrium on the whole periodic network, as the mean of three axes. The search aims at the lowest way in any direction, so D is often that of one channel, which repeats from cell to cell. Rates are from harmonic transition-state theory with quantum modes and no thermal expansion, times Skodje and Truhlar's tunnelling factor for a parabolic barrier. A prefactor is one saddle's rate divided by exp(−barrier/kT), so it includes the zero-point energy, which the barrier leaves out. Every method's rate has r²SCAN's prefactor, in which any other mode within 15 cm⁻¹ of zero counts as 15. The modes are the whole cell's, at the search's settings. A site's share of the time includes its vibrations' free energy, and a rate from the lowest site counts only for that site's share. Only the sites and saddles that matter most were converged at 540 eV, and have their own hybrids and modes. The rest keep the search's energies, moved as those moved on average, though a hybrid can reorder them by a few tenths of an eV. A linear fit of ours, of the hybrids' energies to interatomic distances, then picked any further minima of charge +2 that a hybrid might put under the lowest, and up to three of those were converged too. One was passed over if it lay in another relaxed film, or if its own or a neighbour's undoing showed a gain in r²SCAN, or by that fit one of over half its depth in a hybrid. No value is the fit's. It also picked saddles to converge, where their assumed heights made a hybrid's way across seem too low or too high. A step's free energy is never taken as lower than that of either end. Where unconverged minima more than halved D in that way, the weightiest were converged too. A missed hop would make D too low, and a missed deeper site too high. A real film also has rarer and deeper sites than one cell, and other defects that trap, so fewer defects should move more slowly there. A formation energy has the Fermi level at the same method's conduction edge, with the atoms at rest, counts O from ½O₂ and H from ½H₂, and has Kumagai and Oba's correction for a charge's images, as the mean over the cell's converged structures at that charge. The level is the Fermi level at which the lowest forms that were found at the two charges tie, wherever they lie in the cell. It's counted from that edge, so one in the gap is negative. D is the vacancy's, as the net flow of O that it carries, and not a tracer's. D at the edge is for the Fermi level at the conduction edge, if the ionised vacancy freely becomes the cell's lowest neutral one, which is assumed not to move. That one's hops would raise it, and a lower neutral form would lower it. It leaves out the charge +1, and the change in vibrations between those two. In, Ga and Zn count as bonded to O within 2.65, 2.35 and 2.5 Å, and to H within 2.45, 2.2 and 2.25. A bond to O is broken or made if it passes that by 0.15 Å on both sides.", "film's_making": "The film is modelled by 7 cubic, periodic and stoichiometric cells of 162 atoms, with no surface and no hydrogen of their own. A learned potential cooled each from a melt, at 10 K/ps from 1,900 to 700 K, at no pressure. 1 more of this film's cells was dropped for beginning to crystallise. r²SCAN relaxed the cells to zero pressure, though a cube keeps a shear stress of about 1 GPa, and aged them: it put a vacancy (neutral, and +2) or a proton at each O, or a hydride beside each metal atom, relaxed, undid that and relaxed again, and kept any form that was over 0.04 eV lower with no O–O or metal–metal bond. A wider search can still find lower ones. A sputtered or ALD film isn't made so, and its structure may differ.", "known_errors": "An ionised vacancy's change fills much of so small a cell, so one cell's figures are rough. In six cells of different compositions, r²SCAN's search went on with more starts at every O, about 65% more hops and a longer anneal at 1,000 K. That found a lower way across in three, by 0.10 to 0.32 eV, and moved the barrier by 0.13 eV (root mean square; 9%) and D at 300 °C by 0.9 of a decade. In 12 cells the lowest site and the two weightiest saddles were converged again in a cell eight times as large, in r²SCAN at the lower cutoff and with no new search. The heights of 19 saddles moved by 0.27 eV (root mean square; 19% of the mean barrier), and by up to 0.8, while 5 didn't converge. None of those cells was of lowered density. A minimum that is nearer to several relaxed films than to the first takes the greatest of their gains, which may be too much. At the search's own sites every method takes r²SCAN's gain, which the lowest has in about a third of the cells. Some of a site's depth in a hybrid may be a gain of the film's that r²SCAN lacks. The remaining tests were of single hops in such films. At the full cutoff and with opposite finite differences, 12 hops' r²SCAN prefactors moved by 0.08 of a decade (root mean square; 20%), but the harmonic approximation itself wasn't tested. At the same structures, 31 r²SCAN barriers differed in VASP by 0.05 eV (root mean square; 6%). Against the RPA at the same structures, 36 barriers of defects with H were on average 12% lower in r²SCAN, and 7 to 8% in HSE06 and DD-PBE0, while HISS's scattered by 12%. For 24 of bare vacancies, the root mean square difference was 5% in HSE06 and DD-PBE0, 10% in r²SCAN and 14% in HISS.", "lab_check": "We found no measured barrier or rate that is known to be this defect's, so these values are unchecked. Models of films' anneals and transistors' drift that were built on like calculations have missed their tests against measurements.", "cell": {"name": "cell 1", "atoms": "In30 Ga6 Zn36 O90", "side_Å": 12.66, "film's_density_g/cm³": 6.14, "defects_per_cm³": "5e+20"}, "search": "660 relaxations and 609 tried hops gave 524 minima and 277 saddles that were kept. Of those, 6 sites and 6 tops were converged at 540 eV and kept, which in r²SCAN at 300 °C have 92% of the defect's time and 29% of the resistance. The main ones are given.", "lowest_sites": [{"site": "O 108 (In2Zn2)", "film's_change": {"furthest_move": "Zn by 1.47 Å", "move_over_0.5_Å": "7 Zn, 22 O and 1 In", "bonds_broken": "6 In–O and 8 Zn–O", "bonds_made": "3 In–O and 10 Zn–O"}, "over_the_lowest_eV": {"r²SCAN": 0.0, "HSE06": 0.0, "DD-PBE0": 0.0, "HISS": 0.0, "HSE06, relaxed": 0.0}, "share_of_the_defect's_time_in_r²SCAN": {"100 °C": "2%", "400 °C": "1%"}}, {"site": "O 110 (InZn3)", "film's_change": {"furthest_move": "Zn by 1.40 Å", "move_over_0.5_Å": "5 Zn, 6 O, 1 Ga and 1 In", "bonds_broken": "1 In–O, 1 Ga–O and 4 Zn–O", "bonds_made": "3 In–O and 7 Zn–O"}, "over_the_lowest_eV": {"r²SCAN": 0.06, "HSE06": 0.36, "DD-PBE0": 0.36, "HISS": 0.55, "HSE06, relaxed": 0.4}, "share_of_the_defect's_time_in_r²SCAN": {"100 °C": "38%", "400 °C": "26%"}}, {"site": "O 110 (InZn3)", "film's_change": {"furthest_move": "Zn by 1.45 Å", "move_over_0.5_Å": "4 Zn, 6 O, 1 Ga and 1 In", "bonds_broken": "1 In–O, 1 Ga–O and 3 Zn–O", "bonds_made": "3 In–O and 6 Zn–O"}, "over_the_lowest_eV": {"r²SCAN": 0.09, "HSE06": 0.41, "DD-PBE0": 0.42, "HISS": 0.65, "HSE06, relaxed": 0.44}, "share_of_the_defect's_time_in_r²SCAN": {"100 °C": "47%", "400 °C": "46%"}}], "lowest_way_across_in_r²SCAN": {"steps": 11, "sites": "O 103 (In2Zn), O 95 (In3Zn), O 91 (In3Zn), O 72 (In2Zn2), O 110 (InZn3), O 103 (In2Zn)"}, "limiting_steps": [{"step": "O moves into the vacancy", "top": "a saddle", "sites": ["In3Zn", "In3Zn"], "O_moves_Å": 1.94, "film's_change": {"furthest_move": "O by 1.94 Å", "move_over_0.5_Å": "5 O and 1 In", "bonds_broken": "5 In–O, 1 Ga–O and 1 Zn–O", "bonds_made": "2 In–O and 1 Zn–O"}, "moving_O's_metals": "Zn at 1.81 Å (3 O), In at 2.03 Å (5 O)", "atoms_within_3.5_Å_of_the_moving_O_xyz": "O 0.00 0.00 0.00; Zn 0.47 -1.56 0.79; In 0.99 0.99 -1.47; In -0.21 1.00 2.63; O -1.63 -0.38 2.30; In -2.01 -1.03 -1.75; O -0.68 0.25 -2.82; O -0.92 2.78 0.92; O -2.96 0.58 -0.83; O 2.28 2.24 -0.30; O 2.39 -2.04 0.72; In -1.96 2.45 -0.91; O -0.17 2.74 -1.97; O 1.64 1.81 2.35; O -2.64 -2.17 0.20; O -0.25 -3.02 1.72", "imaginary_wavenumber_cm⁻¹": 112, "over_the_lowest_site_eV": {"r²SCAN": 0.88, "HSE06": 1.06, "DD-PBE0": 1.05, "HISS": 1.05, "HSE06, relaxed": 1.08}, "prefactor_from_r²SCAN's_lowest_site_THz": {"100 °C": 8.9, "200 °C": 9.0, "300 °C": 9.0, "400 °C": 9.1}, "share_of_the_network's_resistance_in_r²SCAN": {"100 °C": "6%", "400 °C": "23%"}}, {"step": "O moves into the vacancy, with the top in another O's lesser move, which is the one given", "top": "a saddle", "sites": ["InZn3", "In2Zn"], "O_moves_Å": 0.37, "film's_change": {"furthest_move": "O by 1.77 Å", "move_over_0.5_Å": "3 O, 1 Zn and 1 In", "bonds_broken": "3 In–O and 3 Zn–O", "bonds_made": "3 In–O and 3 Zn–O"}, "moving_O's_metals": "In at 2.14 Å (6 O), In at 2.18 Å (6 O), In at 2.19 Å (6 O)", "atoms_within_3.5_Å_of_the_moving_O_xyz": "O 0.00 0.00 0.00; In 1.71 -0.67 -1.09; In -1.08 -1.35 1.33; In -0.19 2.02 -0.82; Zn -1.51 -0.46 -2.01; O 1.03 -1.50 1.93; In 1.88 0.53 1.83; O 0.84 2.31 1.26; O -2.56 -0.95 -0.39; O 1.60 1.53 -1.69; O 0.11 -1.66 -2.26; O -1.99 0.41 2.22; O -1.98 2.40 0.27; O 3.20 0.28 0.28; O -1.42 1.51 -2.50; In -1.03 2.32 2.23", "imaginary_wavenumber_cm⁻¹": 65, "over_the_lowest_site_eV": {"r²SCAN": 1.15, "HSE06": 1.4, "DD-PBE0": 1.41, "HISS": 1.59, "HSE06, relaxed": 1.41}, "prefactor_from_r²SCAN's_lowest_site_THz": {"100 °C": 51.0, "200 °C": 43.0, "300 °C": 39.0, "400 °C": 37.0}, "share_of_the_network's_resistance_in_r²SCAN": {"100 °C": "2%", "400 °C": "7%"}}, {"step": "the film rearranges about the defect", "top": "a saddle", "sites": ["In2Zn"], "O_moves_Å": 1.21, "film's_change": {"furthest_move": "O by 1.21 Å", "move_over_0.5_Å": "1 O, 1 In and 1 Zn", "bonds_broken": "1 In–O and 2 Zn–O", "bonds_made": "1 In–O and 2 Zn–O"}, "moving_O's_metals": "Zn at 1.93 Å (4 O), In at 2.05 Å (5 O), In at 2.13 Å (5 O)", "atoms_within_3.5_Å_of_the_moving_O_xyz": "O 0.00 0.00 0.00; Zn 1.45 0.50 -1.17; In 0.10 -1.65 1.20; In -1.59 1.08 0.91; O -1.19 2.41 -0.68; O -1.23 -0.46 2.51; O -1.81 -2.19 0.50; O 2.90 0.13 0.20; O 1.38 -2.57 -0.67; O 0.62 2.46 1.62; In 2.00 1.02 2.02; In -1.92 -1.93 -1.57; Zn 0.56 3.16 -0.17; O 1.34 -0.14 -2.98; O 1.58 2.44 -1.68; Zn -1.96 1.55 -2.33", "imaginary_wavenumber_cm⁻¹": 89, "over_the_lowest_site_eV": {"r²SCAN": 1.18, "HSE06": 1.42, "DD-PBE0": 1.42, "HISS": 1.62, "HSE06, relaxed": 1.44}, "prefactor_from_r²SCAN's_lowest_site_THz": {"100 °C": 58.0, "200 °C": 49.0, "300 °C": 44.0, "400 °C": 42.0}, "share_of_the_network's_resistance_in_r²SCAN": {"100 °C": "1%", "400 °C": "4%"}}], "long-range_barrier_eV": {"r²SCAN": 1.0, "HSE06": 1.22, "DD-PBE0": 1.22, "HISS": 1.33, "HSE06, relaxed": 1.24}, "its_range_across_methods": {"eV": 0.33, "percent_of_their_mean": 27}, "that_barrier_plus_the_lowest_site's_formation_energy_eV": {"r²SCAN": 2.36, "HSE06": 2.51, "DD-PBE0": 3.19, "HISS": 3.59, "HSE06, relaxed": 2.59}, "plainly_relaxed_vacancies_over_the_lowest_site_in_r²SCAN_eV": {"least": 0.16, "median": 1.3}, "level_(+2/0)_between_the_lowest_forms,_from_the_conduction_edge_eV": {"r²SCAN": 0.66, "HSE06": 0.59, "DD-PBE0": 0.27, "HISS": 0.31, "HSE06, relaxed": 0.57}, "diffusivity": {"100 °C": {"log10_of_D_in_cm²/s": {"r²SCAN": -16.1, "HSE06": -17.3, "DD-PBE0": -17.3, "HISS": -18.9, "HSE06, relaxed": -17.6}, "range_in_decades": 2.8, "log10_of_D_at_the_edge": "the same"}, "200 °C": {"log10_of_D_in_cm²/s": {"r²SCAN": -13.4, "HSE06": -13.9, "DD-PBE0": -13.9, "HISS": -15.1, "HSE06, relaxed": -14.1}, "range_in_decades": 1.7, "log10_of_D_at_the_edge": "the same"}, "300 °C": {"log10_of_D_in_cm²/s": {"r²SCAN": -11.6, "HSE06": -11.7, "DD-PBE0": -11.7, "HISS": -12.7, "HSE06, relaxed": -11.9}, "range_in_decades": 1.0, "log10_of_D_at_the_edge": "the same"}, "400 °C": {"log10_of_D_in_cm²/s": {"r²SCAN": -10.4, "HSE06": -10.3, "DD-PBE0": -10.3, "HISS": -10.9, "HSE06, relaxed": -10.3}, "range_in_decades": 0.7, "log10_of_D_at_the_edge": "the same"}}, "Arrhenius_fit_of_D": {"activation_energy_eV": {"r²SCAN": 0.95, "HSE06": 1.18, "DD-PBE0": 1.18, "HISS": 1.32, "HSE06, relaxed": 1.2}, "log10_of_D0_in_cm²/s": {"r²SCAN": -3.3, "HSE06": -1.4, "DD-PBE0": -1.4, "HISS": -1.1, "HSE06, relaxed": -1.3}}, "notes": ["The defect was undone at 37 minima of charge +2, and the film gained under 0.05 eV at each.", "In r²SCAN, HSE06, DD-PBE0, HISS and relaxed HSE06 the barrier rests on a top that has only the search's energy, moved as the others' were.", "At 1 of the sites and tops that matter the run at the full cutoff failed or moved away, so the search's energy stands in."], "run_times": ["rough r²SCAN relaxations of a search, in our DFT code (162 atoms): 32 s on 8 vCPUs (AMD EPYC).", "rough r²SCAN searches for saddles, from guesses or nudged elastic bands, with their descents, in our DFT code, 204 runs (161 atoms): 31 to 178 s each on one H200.", "rough r²SCAN relaxations of a search, in our DFT code, 128 runs (162 atoms): 8 to 40 s each on one H200.", "rough r²SCAN relaxations of a search, in our DFT code, 2 runs (162 atoms): 21 to 22 s each on one H100.", "rough r²SCAN nudged elastic bands with twice the images, and their saddles and descents, in our DFT code, 3 runs (161 atoms): 37 to 39 s each on one H200.", "r²SCAN relaxation and single point, in our DFT code, 6 runs (161 atoms): 13 to 22 s each on one H200.", "single points in HSE06, DD-PBE0, HISS, with the search for lower states, in our DFT code, 12 runs (161 atoms): 34 to 53 s each on one H200.", "HSE06 relaxation and single point, in our DFT code, 6 runs (161 atoms): 21 to 29 s each on one H200.", "the whole cell's rough r²SCAN force constants, by finite differences, in our DFT code, 13 runs (161 atoms): 106 to 176 s each on one H200.", "r²SCAN saddle search and single point, in our DFT code, 6 runs (161 atoms): 18 to 28 s each on one H200.", "HSE06 saddle search and single point, in our DFT code, 6 runs (161 atoms): 26 to 32 s each on one H200.", "the molecule O₂ in each method, in our DFT code (2 atoms): 66 s on one H200."]}